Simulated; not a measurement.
{"material": "Cc Cu₂SiSe₃(010) on R3m BaTiO₃(11-20)", "family": "junctions of semiconductors and insulators", "design": {"substrate": "BaTiO3 R3m", "film": "Cu2SiSe3", "fit": 1}, "method": "One abrupt interface between two stoichiometric slabs in vacuum, at 0 K, with the film strained to the substrate. Indices are on the axes of each space group's standard setting. Each crystal was relaxed beforehand in r²SCAN+rVV10 in VASP. The learned potential PET-MAD ranked its faces and endings, and with D3 chose the arrangement, and but for magnetic metals and some other magnets set the film's thinning and inner displacements and each slab's far face, which DFT holds as they are. r²SCAN+rVV10 in our DFT code (PAW, 480 eV, dipole correction) relaxed up to 6 Å on each side of the interface, and the same atoms of each slab alone, for up to three pairs of endings. The values are those of the pair with the highest work of separation less the cost of its two cuts, which is the potential's less what the bare slabs gain in DFT. Band edges are those of the unstrained bulk crystals in HSE06, plus any spin–orbit shift from r²SCAN in VASP, lined up by the atoms' potentials in each slab's middle, and followed to the interface along any field there.", "check_against_measurements": {"summary": "The valence offsets were compared with published measurements on 103 pairs, whatever face was measured, and the conduction offsets on 40, many of them derived from measured gaps. They were 0.91 and 0.93 eV off (root mean square). Half of the valence offsets were within 0.38 eV, but 19 missed by over 1 eV, and the worst by 3.9 eV. Sorted afterwards, those with a face that is said to be made neutral by a partly filled plane, or with a warning of a field, did no better than predicting no change, and those with a gap of over 6 eV were about 1.2 eV off. The work and the dipole are unchecked. About a fifth of the library was added after this comparison: most of its magnets, ordered alloys and semimetals, every crystal of over 24 atoms, and those with Pr, Nd or a noble gas.", "properties": {"valence offset": {"bar": "missed, with a mean error in a change of 0.92 eV, against a bar of 0.35 and 1.76 for predicting no change", "least_change_taken_as_resolved": "0.95 eV"}, "conduction offset": {"bar": "missed, with a mean error in a change of 0.70 eV, against a bar of 0.35 and 1.42 for predicting no change", "least_change_taken_as_resolved": "0.95 eV"}}}, "known_limit": "Our DFT code often warns that a k-mesh, which is shifted off Γ, lacks the crystal's symmetry. For 107 bulk crystals with that warning, the HSE06 gaps were within 0.1 eV of VASP's. Its effect on the slabs is untested.", "warnings": ["Nothing tests how far the two crystals would react in time, or whether this interface could be grown. Other faces, endings or oxygen contents can give very different values."], "caution": "Some of these results are doubtful; see the notes after them.", "substrate": {"formula": "BaTiO3", "space_group": "R3m", "lattice_lengths_A": [5.654, 5.654, 6.944], "face": "(11-20)", "cells_in_the_ending": 1, "outer_planes_before_relaxing": "O, BaTiO at 1.4 Å, O₂ at 2.8 Å (the cut goes through a plane of O₂, and leaves it partly filled, with O)", "on_the_relaxed_bare_face": "each element's outermost atom lies at a depth of 0.0 Å for O, 1.0 Å for Ba and 1.2 Å for Ti", "hse06_gap_eV": 3.67, "r2scan_rvv10_gap_without_spin_orbit_coupling_eV": 2.6, "spin_orbit_coupling_included": true, "bare_ionisation_energy_eV": 7.01, "bare_electron_affinity_eV": 3.35}, "film": {"formula": "Cu2SiSe3", "space_group": "Cc", "lattice_lengths_A": [6.653, 11.686, 6.659], "face": "(010)", "cells_in_the_ending": 1, "outer_planes_before_relaxing": "CuSiSe₂, Cu₂Se₂ at 2.0 Å", "on_the_relaxed_bare_face": "each element's outermost atom lies at a depth of 0.0 Å for Se, 0.8 Å for Cu and 0.8 Å for Si", "note": "The lattice lengths are the unstrained crystal's, and the bare levels the strained film's.", "hse06_gap_eV": 1.41, "r2scan_rvv10_gap_without_spin_orbit_coupling_eV": 0.71, "spin_orbit_coupling_included": true, "bare_ionisation_energy_eV": 5.56, "bare_electron_affinity_eV": 4.14}, "fit": "1 cell of Cu₂SiSe₃(010) on 2 of BaTiO₃(11-20), with [100] along [2-201], in 45.3 Å² and 118 atoms; the film is strained by +4.9% and +2.8% in the plane and −2.8% along its normal", "values": {"valence_offset_eV": 3.14, "conduction_offset_eV": 0.89, "work_of_separation_J_per_m2": 1.34, "shortest_distance_across_A": 1.66, "interface_dipole_eV": 1.69, "alignment": "staggered (type II), with the lower conduction edge in BaTiO₃ and the higher valence edge in Cu₂SiSe₃"}, "standard_errors": {"valence_offset_eV": 0.2, "conduction_offset_eV": 0.2, "interface_dipole_eV": 0.2}, "definitions": {"valence_offset_eV": "The film's valence edge less the substrate's.", "conduction_offset_eV": "The film's conduction edge less the substrate's.", "work_of_separation_J_per_m2": "The energy to part the interface into two relaxed slabs, with the film still strained.", "shortest_distance_across_A": "The shortest distance between an atom of the substrate and one of the film.", "interface_dipole_eV": "How far joining raises the film's levels against the substrate's, from where a common vacuum level puts them.", "standard_errors": "Rough allowances for tied endings, a field in a slab, charge in r²SCAN's bands or a semimetal's gap on the k-mesh. They aren't statistical, and leave out the method's own error."}, "search": ["the learned potential PET-MAD, with D3's dispersion, relaxed 32 placings, and has a work of separation of 1.43 J/m² for this one", "BaTiO₃ ends, before relaxing and in one cell of its face, in O, BaTiO at 1.4 Å, O₂ at 2.8 Å (the cut goes through a plane of O₂, and leaves it partly filled, with O)", "Cu₂SiSe₃ ends, before relaxing and in one cell of its face, in CuSiSe₂, Cu₂Se₂ at 2.0 Å"], "other_endings": [], "bonding": "shortest distance across 1.66 Å (Si–O, the film's atom first); contacts within 1.17 times their covalent radii and 0.7 Å of both atoms' shortest: Si–O 2.2 per nm² at 1.66 Å, Cu–O 2.2 per nm² at 2.02 Å, Se–Ba 4.4 per nm² at 3.25–3.26 Å", "structure": {"cell_A": [[-3.986, 5.664, 0.0], [-4.017, -5.664, 0.0], [0.0, 0.0, 56.0]], "symbols": "O Ba Ti O O O Ba Ti O O O Ba Ti O O O Ba Ti O O O Ba Ti O O O Ba Ti O O O Ba Ti O O O Ba Ti O O O Ba Ti O O O Ba Ti O O O Ba Ti O O O Ba Ti O O O Ba Ti O O O Ba Ti O O Se Se Si Cu Se Cu Cu Se Cu Si Se Se Se Se Si Cu Se Cu Cu Se Cu Si Se Se Se Se Si Cu Se Cu Cu Se Cu Si Se Se Se Se Si Cu Se Cu Cu Se Cu Si Se Se", "substrate_atoms": 70, "positions_from_the_learned_potential_A": [[-6.04, -1.43, 7.01], [-4.02, -0.02, 8.04], [-6.01, -2.63, 8.27], [-4.06, -3.0, 8.19], [-6.05, -1.51, 9.68], [-2.04, 1.24, 9.53], [-4.01, -2.84, 11.04], [-1.94, 0.08, 10.99], [-4.08, -0.05, 10.99], [-2.04, 1.34, 12.41], [-6.05, -1.49, 12.44], [-4.0, -0.0, 13.84], [-5.97, -2.78, 13.84], [-4.08, -2.89, 13.84], [-6.05, -1.49, 15.23], [-2.04, 1.34, 15.27], [-4.01, -2.84, 16.67], [-1.96, 0.05, 16.67], [-4.07, -0.06, 16.67], [-2.04, 1.34, 18.06], [-6.05, -1.49, 18.1], [-4.0, -0.0, 19.49], [-5.97, -2.78, 19.49], [-4.08, -2.89, 19.49], [-6.05, -1.48, 20.9], [-2.04, 1.34, 20.99], [-4.01, -2.88, 22.27], [-1.94, 0.05, 22.36], [-4.09, -0.08, 22.36], [-2.08, 1.19, 23.85], [-6.06, -1.54, 23.66], [-4.01, -0.13, 25.4], [-5.94, -2.75, 25.01], [-4.08, -2.99, 25.0], [-6.07, -1.6, 26.37], [-2.04, -1.43, 7.01], [-0.02, -0.02, 8.04], [-2.01, -2.63, 8.27], [-4.04, 2.67, 8.19], [-2.05, -1.51, 9.68], [-6.05, 1.24, 9.53], [-4.0, 2.82, 11.04], [-5.95, 0.08, 10.99], [-0.08, -0.05, 10.99], [-6.04, 1.34, 12.41], [-2.05, -1.49, 12.44], [-3.99, 5.66, 13.84], [-5.96, 2.89, 13.84], [-4.06, 2.77, 13.84], [-2.05, -1.49, 15.23], [-6.04, 1.34, 15.27], [-4.0, 2.83, 16.67], [-5.96, 0.05, 16.67], [-0.07, -0.06, 16.67], [-6.04, 1.34, 18.06], [-2.05, -1.49, 18.1], [-3.99, 5.66, 19.49], [-5.96, 2.89, 19.49], [-4.06, 2.77, 19.49], [-2.05, -1.51, 20.91], [-6.04, 1.33, 21.0], [-3.99, 2.79, 22.27], [-5.94, -0.01, 22.32], [-0.09, -0.08, 22.37], [-6.06, 1.21, 23.89], [-2.05, -1.53, 23.76], [-4.0, 5.53, 25.36], [-5.94, 2.8, 24.94], [-4.1, 2.68, 25.03], [-2.1, -1.84, 26.62], [-1.98, -1.16, 48.99], [-6.23, -1.19, 48.87], [-4.1, 5.46, 48.2], [-4.07, -0.32, 48.17], [-4.12, -3.95, 47.06], [-2.13, -2.54, 47.0], [-2.15, 3.04, 46.92], [-4.15, 1.65, 46.84], [-0.24, 0.27, 45.15], [-4.01, 0.27, 45.05], [-2.21, -1.14, 45.01], [-6.06, -1.1, 44.99], [-4.07, 1.72, 43.17], [-4.22, -4.0, 43.13], [-6.01, -2.58, 43.14], [-2.23, -2.6, 43.12], [-6.15, -1.21, 41.33], [-4.15, 0.17, 41.29], [-0.16, 0.17, 41.21], [-2.14, -1.21, 41.18], [-2.22, 3.06, 39.38], [-2.02, -2.58, 39.37], [-4.21, 1.67, 39.38], [-4.08, -3.94, 39.33], [-2.07, -1.11, 37.49], [-6.22, -1.17, 37.45], [-4.02, -5.42, 37.46], [-4.23, 0.23, 37.45], [-4.15, -4.04, 35.65], [-2.16, -2.66, 35.61], [-2.15, 3.0, 35.54], [-4.14, 1.62, 35.5], [-0.23, 0.23, 33.7], [-4.01, 0.25, 33.69], [-2.22, -1.17, 33.7], [-6.08, -1.11, 33.65], [-4.07, 1.72, 31.83], [-4.2, -3.98, 31.82], [-6.01, -2.59, 31.77], [-2.26, -2.55, 31.72], [-6.15, -1.23, 29.97], [-4.16, 0.13, 29.94], [-4.13, -5.49, 29.92], [-2.11, -1.16, 29.8], [-2.1, 2.94, 28.04], [-2.12, -2.65, 28.06], [-4.22, 1.68, 28.11], [-4.0, -3.98, 28.08]], "relaxed_positions_A": [[-6.04, -1.43, 7.01], [-4.02, -0.02, 8.04], [-6.01, -2.63, 8.27], [-4.06, -3.0, 8.19], [-6.05, -1.51, 9.68], [-2.04, 1.24, 9.53], [-4.01, -2.84, 11.04], [-1.94, 0.08, 10.99], [-4.08, -0.05, 10.99], [-2.04, 1.34, 12.41], [-6.05, -1.49, 12.44], [-4.0, -0.0, 13.84], [-5.97, -2.78, 13.84], [-4.08, -2.89, 13.84], [-6.05, -1.49, 15.23], [-2.04, 1.34, 15.27], [-4.01, -2.84, 16.67], [-1.96, 0.05, 16.67], [-4.07, -0.06, 16.67], [-2.04, 1.34, 18.06], [-6.05, -1.49, 18.1], [-4.0, -0.0, 19.49], [-5.97, -2.78, 19.49], [-4.08, -2.89, 19.49], [-6.05, -1.47, 20.89], [-2.04, 1.35, 20.98], [-4.01, -2.88, 22.28], [-1.95, 0.05, 22.35], [-4.09, -0.08, 22.35], [-2.07, 1.2, 23.84], [-6.07, -1.53, 23.64], [-4.0, -0.13, 25.39], [-5.95, -2.74, 25.02], [-4.08, -2.96, 24.98], [-6.06, -1.56, 26.35], [-2.04, -1.43, 7.01], [-0.02, -0.02, 8.04], [-2.01, -2.63, 8.27], [-4.04, 2.67, 8.19], [-2.05, -1.51, 9.68], [-6.05, 1.24, 9.53], [-4.0, 2.82, 11.04], [-5.95, 0.08, 10.99], [-0.08, -0.05, 10.99], [-6.04, 1.34, 12.41], [-2.05, -1.49, 12.44], [-3.99, 5.66, 13.84], [-5.96, 2.89, 13.84], [-4.06, 2.77, 13.84], [-2.05, -1.49, 15.23], [-6.04, 1.34, 15.27], [-4.0, 2.83, 16.67], [-5.96, 0.05, 16.67], [-0.07, -0.06, 16.67], [-6.04, 1.34, 18.06], [-2.05, -1.49, 18.1], [-3.99, 5.66, 19.49], [-5.96, 2.89, 19.49], [-4.06, 2.77, 19.49], [-2.05, -1.5, 20.9], [-6.04, 1.34, 20.98], [-3.99, 2.79, 22.27], [-5.94, -0.01, 22.32], [-0.08, -0.07, 22.35], [-6.06, 1.21, 23.89], [-2.05, -1.53, 23.75], [-4.01, 5.53, 25.35], [-5.94, 2.8, 24.94], [-4.09, 2.7, 25.01], [-2.09, -1.82, 26.61], [-1.98, -1.16, 48.97], [-6.24, -1.19, 48.85], [-4.11, 5.46, 48.18], [-4.07, -0.32, 48.15], [-4.12, -3.95, 47.04], [-2.14, -2.54, 46.98], [-2.15, 3.04, 46.9], [-4.15, 1.65, 46.82], [-0.25, 0.27, 45.13], [-4.01, 0.27, 45.03], [-2.22, -1.14, 45.0], [-6.07, -1.1, 44.98], [-4.07, 1.72, 43.15], [-4.23, -4.0, 43.11], [-6.02, -2.59, 43.12], [-2.24, -2.6, 43.11], [-6.15, -1.21, 41.31], [-4.16, 0.17, 41.27], [-0.16, 0.17, 41.2], [-2.15, -1.21, 41.16], [-2.23, 3.06, 39.36], [-2.02, -2.58, 39.35], [-4.22, 1.67, 39.36], [-4.09, -3.94, 39.31], [-2.08, -1.11, 37.48], [-6.22, -1.17, 37.43], [-4.02, -5.42, 37.44], [-4.23, 0.23, 37.43], [-4.16, -4.04, 35.63], [-2.16, -2.66, 35.59], [-2.15, 3.0, 35.52], [-4.14, 1.62, 35.48], [-0.24, 0.23, 33.68], [-4.01, 0.25, 33.67], [-2.22, -1.17, 33.68], [-6.08, -1.11, 33.63], [-4.07, 1.72, 31.8], [-4.19, -3.99, 31.79], [-6.01, -2.6, 31.76], [-2.23, -2.57, 31.71], [-6.15, -1.26, 29.92], [-4.18, 0.13, 29.92], [-4.11, -5.5, 29.9], [-2.12, -1.15, 29.79], [-2.11, 2.91, 27.98], [-2.12, -2.62, 28.05], [-4.24, 1.68, 28.09], [-3.98, -3.98, 28.05]], "largest_force_eV_per_A": 0.017}, "notes_on_the_results": {"warnings": ["The slab of BaTiO₃ carries a field, by which its levels are put 0.15 eV lower at the interface than in its middle. The values are less sure for that.", "BaTiO₃'s bare levels, and so the dipole, are those of its partly filled plane, and may be far from a real surface's. So may the line-up, where the crystals hardly bond.", "In r²SCAN's narrower gaps the two crystals' bands overlap, so charge that passes between them may make the offsets too small."]}, "run_times": ["structure search with the learned potential PET-MAD and D3 (118 atoms): 396 s on 16 vCPUs (AMD EPYC).", "r²SCAN+rVV10 potentials and edges of a bulk crystal in our DFT code, 2 runs (5 to 12 atoms): 8 to 14 s each on 16 vCPUs (AMD EPYC, Intel Xeon).", "HSE06 band edges of a bulk crystal in our DFT code, 2 runs (5 to 12 atoms): 6 to 31 s each on 16 vCPUs (AMD EPYC).", "r²SCAN+rVV10 relaxation of a slab in our DFT code, 3 runs (48 to 118 atoms): 120 to 998 s each on 16 vCPUs (Intel Xeon).", "r²SCAN+rVV10 single point of a slab in our DFT code, 3 runs (48 to 118 atoms): 56 to 209 s each on 16 vCPUs (Intel Xeon)."]}